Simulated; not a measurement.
{"formula": "Ba6BiPo2I3", "space_group": "C2/m", "property": "Bader charges", "method": {"name": "r²SCAN+rVV10, with Bader's analysis of the density", "program": "our DFT code", "known_error": "In our tests on over 100 crystals, our DFT code's and VASP's mean charges of an element differed by 0.01 e in the median, and by about 0.3 e at most, in perchlorates, where our DFT code's match a calculation with all the electrons."}, "notes": ["A Bader charge is not an oxidation state: in a salt it's usually smaller, and in an alloy it also counts how the atoms share the space.", "Our own script averages the atoms' charges, and gives any maximum of the density on a bond between two like atoms of a non-metal or metalloid to those atoms.", "Electrons between the atoms, as in an electride, count as an atom's unless the density has a maximum there.", "The values leave out spin–orbit coupling.", "The remaining notes are on the crystal's structure and ground state.", "Nearly all the compounds of Po from which the hull is built are copies of like elements' compounds, so a missing competing phase is likelier than usual."], "values": {"mean_charges_e": {"Ba": 1.28, "Bi": -1.88, "Po": -1.46, "I": -0.95}, "mean_basin_volumes_Å3": {"Ba": 31.5, "Bi": 60.9, "Po": 58.7, "I": 54.3}}, "structure": {"cell": {"a": 8.738, "b": 15.127, "c": 8.534, "beta": 109.94}, "sites": [["Ba", "4i", 0.2476, 0, 0.7619], ["Ba", "8j", 0.2422, 0.1636, 0.2362], ["Bi", "2a", 0, 0, 0], ["Po", "4g", 0, 0.3337, 0], ["I", "2d", 0, 0.5, 0.5], ["I", "4h", 0, 0.169, 0.5]], "relaxed_in": "r²SCAN+rVV10", "starting_structure": "a guess, made by putting other elements into another crystal's structure, with its cell estimated from like compounds, by learned potentials and a fit to DFT's volumes"}, "ground_state": {"method": "r²SCAN+rVV10", "program": "our DFT code", "energy_above_hull_meV_per_atom": 0, "magnetic_order": "none"}, "run_times": {"this_property": ["Our DFT code, r²SCAN+rVV10 single point with Bader charges (12 atoms, 192 k-points): 49 s on 16 vCPUs (Intel Xeon)."]}}